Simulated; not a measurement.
{"formula": "Ba3Sr2Ti5O15", "space_group": "C2/m", "property": "the electronic and static permittivities, Born charges and optical vibrations at Γ", "method": {"name": "the dielectric response, starting from the crystal as relaxed in r²SCAN0", "program": "our DFT code", "run_in": "r²SCAN0", "by_quantity": ["birefringence: r²SCAN0, of the electrons alone, at long wavelengths; in size", "refractive index: r²SCAN0, of the electrons alone, at long wavelengths"], "in_general": "Perturbation theory gives the electronic permittivity and, except in most magnets, the Born charges. Where it can't take the ground state's functional, another stands in. Harmonic vibrations give the ions' part. Against measurements, r²SCAN's electronic permittivity was typically 5% off (HSE06's 2%), at worst 31% high or 66% low, and the top frequency 3%. Across 120 crystals, r²SCAN's static permittivity was typically 4% off below 20, and 21% above. Our DFT code gives the electrons' response and force constants. A repeat uses VASP. Our own scripts take slopes where runs give only forces or Berry phases, impose symmetry and sum rules, find the modes, and apply Gonze and Lee's formulas.", "caveats": ["Our DFT code calculated the response to a field and the vibrations at Γ by perturbation theory in r²SCAN0, for the relaxed crystal. The force constants come from a coarser k-mesh than usual, and are corrected by the change that r²SCAN shows between the two. The field's k-mesh was a little too coarse. So the response is corrected by two thirds of the change that r²SCAN shows from that mesh to a converged one, since HSE06's electronic permittivity changed by about that share in our tests.", "Those differ slightly, which adds to the error of any difference between the runs, and can by itself fail a check.", "The real crystal has Ba and Sr at random. This is an ordered model of it, in a supercell of five formula units, which isn't cubic."]}, "caution": "Some of these results are doubtful; see the notes after them.", "values": {"electronic_permittivity": 5.01, "static_permittivity": null, "refractive_index": 2.237, "birefringence": 0.004, "lowest_optical_vibration_at_Γ_in_cm⁻¹": -180, "highest_vibration_at_Γ_without_the_longitudinal_shift_in_cm⁻¹": 806, "highest_vibration_at_Γ_with_the_longitudinal_shift_in_cm⁻¹": 806}, "structure": {"cell": {"a": 16.675, "b": 5.563, "c": 6.814, "beta": 105.8}, "sites": [["Ba", "2a", 0, 0, 0], ["Ba", "4i", 0.4002, 0, 0.6016], ["Sr", "4i", 0.1997, 0, 0.8004], ["Ti", "2c", 0, 0, 0.5], ["Ti", "4i", 0.2011, 0, 0.2998], ["Ti", "4i", 0.3978, 0, 0.0995], ["O", "2b", 0, 0.5, 0], ["O", "4f", 0.25, 0.25, 0.5], ["O", "4i", 0.1006, 0, 0.3998], ["O", "4i", 0.2994, 0, 0.1988], ["O", "8j", 0.0523, 0.2475, 0.7002], ["O", "8j", 0.1532, 0.2504, 0.0972]], "relaxed_in": "r²SCAN0", "starting_structure": "a guess, made by putting Sr on some of the Ba sites of a supercell of BaTiO3"}, "notes_on_the_results": {"notes": ["Our DFT code calculated the response to a field and the vibrations at Γ by perturbation theory in r²SCAN0, for the relaxed crystal. The force constants come from a coarser k-mesh than usual, and are corrected by the change that r²SCAN shows between the two. The field's k-mesh was a little too coarse. So the response is corrected by two thirds of the change that r²SCAN shows from that mesh to a converged one, since HSE06's electronic permittivity changed by about that share in our tests. Uncorrected, its mean is 4.94.", "Electronic permittivity ε∞, with the ions held: 5.00 along b, and from 5.00 to 5.02 in the plane of a and c, with a mean of 5.01. Well below the gap and above the vibrations, the mean gives a refractive index of 2.237, and the birefringence is 0.004.", "Born charges in e, as means over directions, with their range over an element's sites: Ba +2.71, Sr +2.53, Ti +6.78 to +6.86, O −3.18 to −3.14.", "The static permittivity is too unsure to count as a result. A vibration at Γ is imaginary, at 180i cm⁻¹, so in r²SCAN0 the crystal would distort, unless zero-point motion or heat holds it. The ions' response holds only at a minimum. Moving the atoms along the vibration at 180i cm⁻¹ would lower the space group to Cm. From the electrons and the real vibrations alone, the static permittivity would be 7.22 along b, and from 7.22 to 7.47 in the plane of a and c, with a mean of 7.30.", "Optical vibrations at Γ, without the longitudinal shift, run from 180i to 806 cm⁻¹, and number 72. Other imaginary ones lie at 179i and 177i cm⁻¹. The lowest one's kinetic energy is 56% O and 43% Ti, and the highest one's 97% O. With the field that a long polar wave brings, the polar vibrations reach 805 cm⁻¹ at most, so the highest frequency is still the 806 of one that isn't polar.", "By site, the lowest vibration's kinetic energy is 17% Ti2, 17% Ti3, 12% O3, 11% O6 and 10% O5."], "on_the_method": {"caveats": ["The static permittivity is too unsure to count as a result. A vibration at Γ is imaginary, at 180i cm⁻¹, so in r²SCAN0 the crystal would distort, unless zero-point motion or heat holds it.", "Other imaginary ones lie at 179i and 177i cm⁻¹."]}}, "run_times": {"this_calculation": ["Our DFT code, r²SCAN0 DFPT Γ-point phonons with their ground state (25 atoms, 15 k-points): 63 min on 16 vCPUs (AMD EPYC).", "Our DFT code, r²SCAN DFPT Γ-point phonons with their ground state, 2 runs (25 atoms): 43 s (15 k-points) and 1.8 min (60 k-points) on 16 vCPUs (Intel Xeon).", "Our DFT code, r²SCAN0 single point (25 atoms, 16 k-points): 16 s on 16 vCPUs (AMD EPYC).", "Our DFT code, r²SCAN0 DFPT permittivity and Born charges with their ground state (25 atoms, 16 k-points): 13 min on 16 vCPUs (Intel Xeon).", "Our DFT code, r²SCAN DFPT permittivity and Born charges with their ground state (25 atoms, 16 k-points): 50 s on 16 vCPUs (AMD EPYC).", "Our DFT code, r²SCAN DFPT permittivity and Born charges with their ground state (25 atoms, 60 k-points, further k-points of its own for the field's response): 62 s on 16 vCPUs (Intel Xeon).", "Together these used 22 vCPU-hours."]}}